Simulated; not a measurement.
{"formula": "Mn6GaAl", "space_group": "P4/mmm", "property": "Bader charges", "method": {"name": "r²SCAN, with Bader's analysis of the density", "program": "our DFT code", "known_error": "In our tests on over 100 crystals, our DFT code's and VASP's mean charges of an element differed by 0.01 e in the median, and by about 0.3 e at most, in perchlorates, where our DFT code's match a calculation with all the electrons."}, "notes": ["Sites are numbered by element in the order of the structure's list, and are given only where an element's atoms differ by 0.05 e or more.", "A range is over the atoms of one site, which the magnetic order or its distortion makes unlike.", "A Bader charge is not an oxidation state: in a salt it's usually smaller, and in an alloy it also counts how the atoms share the space.", "Our own script averages the atoms' charges, and gives any maximum of the density on a bond between two like atoms of a non-metal or metalloid to those atoms.", "Electrons between the atoms, as in an electride, count as an atom's unless the density has a maximum there.", "The remaining notes are on the crystal's structure and ground state.", "r²SCAN can give a metal moments that are too large, or that the real one lacks, and can choose the wrong order.", "r²SCAN's large moments on Mn made several metals' volumes over 5% too large in our tests."], "caution": "The crystal's structure or ground state is in some doubt; see the notes after the results.", "structure": {"cell": {"a": 4, "c": 7.09}, "sites": [["Mn", "1a", 0, 0, 0], ["Mn", "1b", 0, 0, 0.5], ["Mn", "4i", 0, 0.5, 0.251], ["Ga", "1c", 0.5, 0.5, 0], ["Al", "1d", 0.5, 0.5, 0.5]], "relaxed_in": "r²SCAN", "starting_structure": "a guess, made by putting other elements into another crystal's structure, and relaxing or resizing it with learned potentials"}, "values": {"mean_charges_e": {"Mn": 0.0, "Ga": -0.56, "Al": 0.56}, "charges_of_unlike_sites_e": {"Mn1": 0.19, "Mn2": -0.13, "Mn3": {"from": -0.1, "to": 0.07}}, "mean_basin_volumes_Å3": {"Mn": 14.1, "Ga": 16.6, "Al": 12.0}}, "ground_state": {"method": "r²SCAN", "program": "our DFT code", "energy_above_hull_meV_per_atom": 40, "magnetic_order": "antiferromagnetic"}, "notes_on_the_results": {"notes": ["The remaining notes are on the crystal's structure and ground state.", "Learned potentials relaxed some other structures of this formula and put them higher, and DFT didn't calculate them, so one may still be lower.", "In its magnetic order, a distortion shifts atoms by up to 0.09 Å, which is averaged out in the structure that is given."]}, "run_times": {"this_property": ["Our DFT code, r²SCAN single point with Bader charges (16 atoms, 392 k-points, spin-polarised): 47 s on 16 vCPUs (AMD EPYC)."]}}